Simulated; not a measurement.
{"material": "P6₃/mmc BN(0001) on Pnma Sb₂S₃(100)", "family": "junctions of semiconductors and insulators", "design": {"substrate": "Sb2S3", "film": "BN", "fit": 1}, "method": "One abrupt interface between two stoichiometric slabs in vacuum, at 0 K, with the film strained to the substrate. Indices are on the axes of each space group's standard setting. Each crystal was relaxed beforehand in r²SCAN+rVV10 in VASP. The learned potential PET-MAD ranked its faces and endings, and with D3 chose the arrangement, and but for magnetic metals and some other magnets set the film's thinning and inner displacements and each slab's far face, which DFT holds as they are. r²SCAN+rVV10 in our DFT code (PAW, 480 eV, dipole correction) relaxed up to 6 Å on each side of the interface, and the same atoms of each slab alone, for up to three pairs of endings. The values are those of the pair with the highest work of separation less the cost of its two cuts, which is the potential's less what the bare slabs gain in DFT. Band edges are those of the unstrained bulk crystals in HSE06, plus any spin–orbit shift from r²SCAN in VASP, lined up by the atoms' potentials in each slab's middle, and followed to the interface along any field there.", "check_against_measurements": {"summary": "The valence offsets were compared with published measurements on 103 pairs, whatever face was measured, and the conduction offsets on 40, many of them derived from measured gaps. They were 0.91 and 0.93 eV off (root mean square). Half of the valence offsets were within 0.38 eV, but 19 missed by over 1 eV, and the worst by 3.9 eV. Sorted afterwards, those with a face that is said to be made neutral by a partly filled plane, or with a warning of a field, did no better than predicting no change, and those with a gap of over 6 eV were about 1.2 eV off. The work and the dipole are unchecked. About a fifth of the library was added after this comparison: most of its magnets, ordered alloys and semimetals, every crystal of over 24 atoms, and those with Pr, Nd or a noble gas.", "properties": {"valence offset": {"bar": "missed, with a mean error in a change of 0.92 eV, against a bar of 0.35 and 1.76 for predicting no change", "least_change_taken_as_resolved": "0.95 eV"}, "conduction offset": {"bar": "missed, with a mean error in a change of 0.70 eV, against a bar of 0.35 and 1.42 for predicting no change", "least_change_taken_as_resolved": "0.95 eV"}}}, "warnings": ["Nothing tests how far the two crystals would react in time, or whether this interface could be grown. Other faces, endings or oxygen contents can give very different values."], "substrate": {"formula": "Sb2S3", "space_group": "Pnma", "lattice_lengths_A": [11.443, 3.839, 11.22], "face": "(100)", "cells_in_the_ending": 1, "outer_planes_before_relaxing": "S, SbS at 0.8 Å, SbS at 1.9 Å, SbS at 2.8 Å", "on_the_relaxed_bare_face": "each element's outermost atom lies at a depth of 0.0 Å for S and 0.7 Å for Sb", "hse06_gap_eV": 1.78, "r2scan_rvv10_gap_without_spin_orbit_coupling_eV": 1.47, "spin_orbit_coupling_included": true, "bare_ionisation_energy_eV": 5.79, "bare_electron_affinity_eV": 4.0}, "film": {"formula": "BN", "space_group": "P6_3/mmc", "lattice_lengths_A": [2.502, 2.502, 6.471], "face": "(0001)", "cells_in_the_ending": 1, "outer_planes_before_relaxing": "BN, BN at 3.2 Å", "on_the_relaxed_bare_face": "each element's outermost atom lies at a depth of 0.0 Å for N and 0.0 Å for B", "note": "The lattice lengths are the unstrained crystal's, and the bare levels the strained film's.", "hse06_gap_eV": 5.52, "r2scan_rvv10_gap_without_spin_orbit_coupling_eV": 4.72, "spin_orbit_coupling_included": false, "bare_ionisation_energy_eV": 7.02, "bare_electron_affinity_eV": 1.51}, "fit": "15 cells of BN(0001) on 2 of Sb₂S₃(100), with [11-20] along [010], in 86.1 Å² and 260 atoms; the film is strained by +3.5% and +2.3% in the plane and +0.4% along its normal", "values": {"valence_offset_eV": -1.34, "conduction_offset_eV": 2.39, "work_of_separation_J_per_m2": 0.25, "shortest_distance_across_A": 3.15, "interface_dipole_eV": -0.11, "alignment": "straddling (type I), with the lower conduction edge in Sb₂S₃ and the higher valence edge in Sb₂S₃"}, "standard_errors": {}, "definitions": {"valence_offset_eV": "The film's valence edge less the substrate's.", "conduction_offset_eV": "The film's conduction edge less the substrate's.", "work_of_separation_J_per_m2": "The energy to part the interface into two relaxed slabs, with the film still strained.", "shortest_distance_across_A": "The shortest distance between an atom of the substrate and one of the film.", "interface_dipole_eV": "How far joining raises the film's levels against the substrate's, from where a common vacuum level puts them."}, "search": ["the learned potential PET-MAD, with D3's dispersion, relaxed 32 placings, and has a work of separation of 0.22 J/m² for this one", "Sb₂S₃ ends, before relaxing and in one cell of its face, in S, SbS at 0.8 Å, SbS at 1.9 Å, SbS at 2.8 Å", "BN ends, before relaxing and in one cell of its face, in BN, BN at 3.2 Å"], "other_endings": [], "bonding": "shortest distance across 3.15 Å (B–S, the film's atom first); contacts within 1.17 times their covalent radii and 0.7 Å of both atoms' shortest: none", "structure": {"cell_A": [[-7.678, 0.0, 0.0], [-3.839, -11.22, 0.0], [0.0, 0.0, 56.0]], "symbols": "S Sb S S Sb Sb S S Sb S S Sb S S Sb Sb S S Sb S S Sb S S Sb Sb S S Sb S S Sb S S Sb Sb S S Sb S S Sb S S Sb Sb S S Sb S S Sb S S Sb Sb S S Sb S S Sb S S Sb Sb S S Sb S S Sb S S Sb Sb S S Sb S B N B N B N B N B N B N B N B N B N B N B N B N B N B N B N B N B N B N B N B N B N B N B N B N B N B N B N B N B N B N B N B N B N B N B N B N B N B N B N B N B N B N B N B N B N B N B N B N B N B N B N B N B N B N B N B N B N B N B N B N B N B N B N B N B N B N B N B N B N B N B N B N B N B N B N B N B N B N B N B N B N B N B N B N B N B N B N B N B N B N", "substrate_atoms": 80, "positions_from_the_learned_potential_A": [[-6.73, -9.14, 7.18], [-4.81, -10.79, 7.87], [-4.81, -6.27, 7.92], [-6.72, -1.45, 9.0], [-6.73, -7.39, 9.11], [-4.8, -3.62, 9.86], [-4.8, -9.91, 10.14], [-6.72, -4.97, 10.89], [-6.73, -0.42, 11.24], [-4.8, -2.2, 11.91], [-6.72, -7.75, 12.91], [-4.8, -6.0, 13.57], [-4.8, -10.54, 13.84], [-6.72, -4.24, 14.69], [-6.72, -9.27, 14.93], [-4.8, -1.95, 15.59], [-4.8, -6.98, 15.83], [-6.72, -0.68, 16.68], [-6.72, -5.22, 16.95], [-4.8, -3.47, 17.6], [-6.72, -9.08, 18.64], [-4.8, -10.83, 19.29], [-4.8, -6.29, 19.56], [-6.72, -1.37, 20.41], [-6.72, -7.56, 20.65], [-4.8, -3.66, 21.31], [-4.8, -9.85, 21.55], [-6.72, -4.93, 22.4], [-6.72, -0.39, 22.67], [-4.8, -2.14, 23.33], [-6.71, -7.79, 24.33], [-4.79, -5.99, 24.97], [-4.8, -10.53, 25.37], [-6.72, -4.27, 26.05], [-6.72, -9.19, 26.39], [-4.79, -1.74, 27.1], [-4.79, -7.01, 27.23], [-6.71, -0.65, 28.32], [-6.72, -5.18, 28.3], [-4.8, -3.51, 28.97], [-10.57, -9.14, 7.18], [-8.65, -10.79, 7.87], [-8.65, -6.27, 7.92], [-2.88, -1.45, 9.0], [-2.89, -7.39, 9.11], [-8.64, -3.62, 9.86], [-8.64, -9.91, 10.14], [-2.88, -4.97, 10.89], [-2.89, -0.42, 11.24], [-0.97, -2.2, 11.91], [-2.88, -7.75, 12.91], [-8.64, -6.0, 13.57], [-8.64, -10.54, 13.84], [-2.88, -4.24, 14.69], [-10.56, -9.27, 14.93], [-0.96, -1.95, 15.59], [-8.64, -6.98, 15.83], [-2.88, -0.68, 16.68], [-2.88, -5.22, 16.95], [-8.64, -3.47, 17.6], [-10.56, -9.08, 18.64], [-8.64, -10.83, 19.29], [-8.64, -6.29, 19.56], [-2.88, -1.37, 20.41], [-2.88, -7.56, 20.65], [-8.64, -3.66, 21.31], [-8.64, -9.85, 21.55], [-2.88, -4.93, 22.4], [-2.88, -0.39, 22.67], [-0.96, -2.14, 23.33], [-2.87, -7.78, 24.34], [-8.63, -5.99, 24.97], [-8.63, -10.53, 25.36], [-2.87, -4.27, 26.06], [-10.55, -9.19, 26.39], [-0.96, -1.75, 27.09], [-8.64, -7.01, 27.23], [-2.87, -0.64, 28.32], [-2.87, -5.17, 28.32], [-8.62, -3.51, 28.97], [-4.16, -2.2, 48.82], [-2.88, -1.45, 48.82], [-2.89, -1.46, 45.43], [-4.17, -2.21, 45.43], [-4.17, -2.2, 42.03], [-2.89, -1.45, 42.03], [-2.89, -1.45, 38.78], [-4.17, -2.2, 38.78], [-4.17, -2.22, 35.38], [-2.89, -1.47, 35.39], [-2.87, -1.52, 32.03], [-4.15, -2.27, 32.06], [-5.44, -4.44, 48.82], [-4.16, -3.69, 48.82], [-4.17, -3.7, 45.43], [-5.45, -4.45, 45.43], [-5.45, -4.45, 42.03], [-4.17, -3.69, 42.03], [-4.17, -3.7, 38.78], [-5.45, -4.45, 38.78], [-5.45, -4.47, 35.39], [-4.17, -3.72, 35.39], [-4.16, -3.76, 32.05], [-5.44, -4.52, 32.06], [-6.72, -6.69, 48.82], [-5.44, -5.94, 48.82], [-5.44, -5.95, 45.43], [-6.72, -6.7, 45.43], [-6.73, -6.69, 42.03], [-5.45, -5.94, 42.03], [-5.45, -5.94, 38.78], [-6.73, -6.69, 38.78], [-6.73, -6.71, 35.39], [-5.45, -5.96, 35.39], [-5.43, -6.01, 32.03], [-6.72, -6.76, 32.0], [-8.0, -8.93, 48.82], [-6.72, -8.18, 48.82], [-6.72, -8.19, 45.43], [-8.0, -8.94, 45.43], [-8.01, -8.93, 42.03], [-6.73, -8.18, 42.03], [-6.73, -8.18, 38.78], [-8.01, -8.93, 38.78], [-8.01, -8.96, 35.39], [-6.73, -8.2, 35.39], [-6.71, -8.26, 31.99], [-7.99, -9.01, 31.98], [-9.28, -11.18, 48.82], [-8.0, -10.43, 48.82], [-8.0, -10.44, 45.43], [-9.28, -11.19, 45.43], [-9.29, -11.18, 42.03], [-8.01, -10.43, 42.03], [-8.01, -10.43, 38.78], [-9.29, -11.18, 38.78], [-9.29, -11.2, 35.38], [-8.01, -10.45, 35.38], [-7.99, -10.5, 31.99], [-5.43, -0.03, 31.99], [-1.6, -2.2, 48.82], [-8.0, -1.45, 48.82], [-8.0, -1.46, 45.43], [-1.61, -2.21, 45.43], [-1.61, -2.2, 42.03], [-8.01, -1.45, 42.03], [-8.01, -1.45, 38.78], [-1.61, -2.2, 38.78], [-1.61, -2.22, 35.4], [-8.01, -1.47, 35.39], [-7.99, -1.53, 32.02], [-1.6, -2.27, 32.06], [-2.88, -4.44, 48.82], [-1.6, -3.69, 48.82], [-1.61, -3.7, 45.43], [-2.89, -4.45, 45.43], [-2.89, -4.45, 42.03], [-1.61, -3.69, 42.03], [-1.61, -3.7, 38.78], [-2.89, -4.45, 38.78], [-2.89, -4.47, 35.39], [-1.61, -3.72, 35.39], [-1.59, -3.76, 32.05], [-2.87, -4.51, 32.03], [-4.16, -6.69, 48.82], [-2.88, -5.94, 48.82], [-2.89, -5.95, 45.43], [-4.17, -6.7, 45.43], [-4.17, -6.69, 42.03], [-2.89, -5.94, 42.03], [-2.89, -5.94, 38.78], [-4.17, -6.69, 38.78], [-4.17, -6.71, 35.39], [-2.89, -5.96, 35.39], [-2.87, -6.01, 32.02], [-4.15, -6.76, 32.0], [-5.44, -8.93, 48.82], [-4.16, -8.18, 48.82], [-4.17, -8.19, 45.43], [-5.45, -8.94, 45.43], [-5.45, -8.93, 42.03], [-4.17, -8.18, 42.03], [-4.17, -8.18, 38.78], [-5.45, -8.93, 38.78], [-5.45, -8.96, 35.39], [-4.17, -8.21, 35.39], [-4.15, -8.26, 31.98], [-5.43, -9.0, 31.98], [-6.72, -11.18, 48.82], [-5.44, -10.43, 48.82], [-5.44, -10.44, 45.43], [-6.72, -11.19, 45.43], [-6.73, -11.18, 42.03], [-5.45, -10.43, 42.03], [-5.45, -10.43, 38.78], [-6.73, -11.18, 38.78], [-6.73, -11.2, 35.39], [-5.45, -10.45, 35.38], [-5.43, -10.5, 31.99], [-2.88, -0.03, 32.01], [-6.72, -2.2, 48.82], [-5.44, -1.45, 48.82], [-5.44, -1.46, 45.43], [-6.72, -2.21, 45.43], [-6.73, -2.2, 42.03], [-5.45, -1.45, 42.03], [-5.45, -1.45, 38.78], [-6.73, -2.2, 38.78], [-6.73, -2.22, 35.39], [-5.45, -1.47, 35.38], [-5.43, -1.53, 32.02], [-6.72, -2.28, 32.03], [-8.0, -4.44, 48.82], [-6.72, -3.69, 48.82], [-6.72, -3.7, 45.43], [-8.0, -4.45, 45.43], [-8.01, -4.45, 42.03], [-6.73, -3.69, 42.03], [-6.73, -3.7, 38.78], [-8.01, -4.45, 38.78], [-8.01, -4.47, 35.39], [-6.73, -3.72, 35.39], [-6.72, -3.76, 32.06], [-8.0, -4.51, 32.06], [-9.28, -6.69, 48.82], [-8.0, -5.94, 48.82], [-8.0, -5.95, 45.43], [-9.28, -6.7, 45.43], [-9.29, -6.69, 42.03], [-8.01, -5.94, 42.03], [-8.01, -5.94, 38.78], [-9.29, -6.69, 38.78], [-9.29, -6.71, 35.39], [-8.01, -5.96, 35.39], [-8.0, -6.01, 32.02], [-9.27, -6.76, 31.99], [-10.56, -8.93, 48.82], [-9.28, -8.18, 48.82], [-9.28, -8.19, 45.43], [-10.56, -8.94, 45.43], [-10.57, -8.93, 42.03], [-9.29, -8.18, 42.03], [-9.29, -8.18, 38.78], [-10.57, -8.93, 38.78], [-10.57, -8.96, 35.39], [-9.29, -8.2, 35.4], [-9.27, -8.26, 31.98], [-10.56, -9.01, 31.97], [-4.16, -11.18, 48.82], [-10.56, -10.43, 48.82], [-10.56, -10.44, 45.43], [-4.17, -11.19, 45.43], [-4.17, -11.18, 42.03], [-10.57, -10.43, 42.03], [-10.57, -10.43, 38.78], [-4.17, -11.18, 38.78], [-4.17, -11.2, 35.39], [-10.57, -10.45, 35.38], [-10.55, -10.5, 31.97], [-0.32, -0.03, 31.99]], "relaxed_positions_A": [[-6.73, -9.14, 7.18], [-4.81, -10.79, 7.87], [-4.81, -6.27, 7.92], [-6.72, -1.45, 9.0], [-6.73, -7.39, 9.11], [-4.8, -3.62, 9.86], [-4.8, -9.91, 10.14], [-6.72, -4.97, 10.89], [-6.73, -0.42, 11.24], [-4.8, -2.2, 11.91], [-6.72, -7.75, 12.91], [-4.8, -6.0, 13.57], [-4.8, -10.54, 13.84], [-6.72, -4.24, 14.69], [-6.72, -9.27, 14.93], [-4.8, -1.95, 15.59], [-4.8, -6.98, 15.83], [-6.72, -0.68, 16.68], [-6.72, -5.22, 16.95], [-4.8, -3.47, 17.6], [-6.72, -9.08, 18.64], [-4.8, -10.83, 19.29], [-4.8, -6.29, 19.56], [-6.72, -1.37, 20.41], [-6.72, -7.56, 20.65], [-4.8, -3.66, 21.31], [-4.8, -9.85, 21.55], [-6.72, -4.93, 22.4], [-6.72, -0.39, 22.67], [-4.8, -2.14, 23.33], [-6.71, -7.77, 24.34], [-4.79, -5.98, 25.0], [-4.79, -10.53, 25.33], [-6.71, -4.26, 26.09], [-6.71, -9.21, 26.39], [-4.79, -1.75, 27.1], [-4.79, -6.99, 27.25], [-6.71, -0.61, 28.3], [-6.71, -5.15, 28.37], [-4.79, -3.47, 29.0], [-10.57, -9.14, 7.18], [-8.65, -10.79, 7.87], [-8.65, -6.27, 7.92], [-2.88, -1.45, 9.0], [-2.89, -7.39, 9.11], [-8.64, -3.62, 9.86], [-8.64, -9.91, 10.14], [-2.88, -4.97, 10.89], [-2.89, -0.42, 11.24], [-0.97, -2.2, 11.91], [-2.88, -7.75, 12.91], [-8.64, -6.0, 13.57], [-8.64, -10.54, 13.84], [-2.88, -4.24, 14.69], [-10.56, -9.27, 14.93], [-0.96, -1.95, 15.59], [-8.64, -6.98, 15.83], [-2.88, -0.68, 16.68], [-2.88, -5.22, 16.95], [-8.64, -3.47, 17.6], [-10.56, -9.08, 18.64], [-8.64, -10.83, 19.29], [-8.64, -6.29, 19.56], [-2.88, -1.37, 20.41], [-2.88, -7.56, 20.65], [-8.64, -3.66, 21.31], [-8.64, -9.85, 21.55], [-2.88, -4.93, 22.4], [-2.88, -0.39, 22.67], [-0.96, -2.14, 23.33], [-2.87, -7.77, 24.34], [-8.63, -5.98, 25.0], [-8.63, -10.53, 25.33], [-2.88, -4.25, 26.09], [-10.55, -9.21, 26.38], [-0.95, -1.75, 27.1], [-8.64, -6.99, 27.25], [-2.87, -0.63, 28.29], [-2.87, -5.14, 28.37], [-8.62, -3.47, 29.0], [-4.16, -2.24, 48.62], [-2.88, -1.49, 48.62], [-2.88, -1.5, 45.24], [-4.16, -2.25, 45.24], [-4.17, -2.24, 41.84], [-2.89, -1.49, 41.84], [-2.89, -1.5, 38.59], [-4.17, -2.25, 38.59], [-4.16, -2.23, 35.34], [-2.88, -1.48, 35.34], [-2.88, -1.51, 32.08], [-4.16, -2.26, 32.09], [-5.44, -4.49, 48.62], [-4.16, -3.74, 48.62], [-4.16, -3.75, 45.24], [-5.44, -4.5, 45.24], [-5.45, -4.49, 41.84], [-4.17, -3.74, 41.84], [-4.17, -3.74, 38.59], [-5.45, -4.49, 38.59], [-5.44, -4.47, 35.33], [-4.16, -3.72, 35.34], [-4.16, -3.75, 32.08], [-5.44, -4.51, 32.08], [-6.72, -6.73, 48.62], [-5.44, -5.98, 48.62], [-5.44, -5.99, 45.24], [-6.72, -6.74, 45.24], [-6.73, -6.73, 41.84], [-5.45, -5.98, 41.84], [-5.45, -5.98, 38.59], [-6.72, -6.73, 38.59], [-6.72, -6.72, 35.33], [-5.44, -5.97, 35.33], [-5.44, -6.0, 32.06], [-6.72, -6.75, 32.04], [-7.99, -8.98, 48.62], [-6.72, -8.22, 48.62], [-6.72, -8.24, 45.24], [-8.0, -8.99, 45.24], [-8.01, -8.98, 41.84], [-6.73, -8.23, 41.84], [-6.72, -8.23, 38.59], [-8.0, -8.98, 38.59], [-8.0, -8.96, 35.33], [-6.72, -8.21, 35.33], [-6.72, -8.25, 32.03], [-8.0, -9.0, 32.02], [-9.27, -11.22, 48.62], [-8.0, -10.47, 48.62], [-8.0, -10.48, 45.24], [-9.28, -11.23, 45.24], [-9.29, -11.22, 41.84], [-8.01, -10.47, 41.84], [-8.0, -10.47, 38.59], [-9.28, -11.22, 38.59], [-9.28, -11.21, 35.33], [-8.0, -10.45, 35.33], [-8.0, -10.49, 32.03], [-5.44, -0.02, 32.04], [-1.6, -2.24, 48.62], [-8.0, -1.49, 48.62], [-8.0, -1.5, 45.24], [-1.6, -2.25, 45.24], [-1.61, -2.24, 41.84], [-8.01, -1.49, 41.84], [-8.0, -1.5, 38.59], [-1.61, -2.25, 38.59], [-1.6, -2.23, 35.34], [-8.0, -1.48, 35.34], [-8.0, -1.52, 32.06], [-1.6, -2.26, 32.1], [-2.88, -4.49, 48.62], [-1.6, -3.74, 48.62], [-1.6, -3.75, 45.24], [-2.88, -4.5, 45.24], [-2.89, -4.49, 41.84], [-1.61, -3.74, 41.84], [-1.61, -3.74, 38.59], [-2.89, -4.49, 38.59], [-2.88, -4.47, 35.33], [-1.6, -3.72, 35.34], [-1.6, -3.75, 32.08], [-2.88, -4.51, 32.05], [-4.16, -6.73, 48.62], [-2.88, -5.98, 48.62], [-2.88, -5.99, 45.24], [-4.16, -6.74, 45.24], [-4.17, -6.73, 41.84], [-2.89, -5.98, 41.84], [-2.89, -5.98, 38.59], [-4.17, -6.73, 38.59], [-4.16, -6.72, 35.33], [-2.88, -5.97, 35.33], [-2.88, -6.0, 32.04], [-4.16, -6.75, 32.03], [-5.44, -8.98, 48.62], [-4.16, -8.22, 48.62], [-4.16, -8.24, 45.24], [-5.44, -8.99, 45.24], [-5.45, -8.98, 41.84], [-4.17, -8.23, 41.84], [-4.17, -8.23, 38.59], [-5.45, -8.98, 38.59], [-5.44, -8.96, 35.33], [-4.16, -8.21, 35.33], [-4.16, -8.25, 32.02], [-5.44, -9.0, 32.02], [-6.72, -11.22, 48.62], [-5.44, -10.47, 48.62], [-5.44, -10.48, 45.24], [-6.72, -11.23, 45.24], [-6.73, -11.22, 41.84], [-5.45, -10.47, 41.84], [-5.45, -10.47, 38.59], [-6.72, -11.22, 38.59], [-6.72, -11.21, 35.33], [-5.44, -10.46, 35.33], [-5.44, -10.49, 32.03], [-2.88, -0.02, 32.05], [-6.72, -2.24, 48.62], [-5.44, -1.49, 48.62], [-5.44, -1.5, 45.24], [-6.72, -2.25, 45.24], [-6.73, -2.24, 41.84], [-5.45, -1.49, 41.84], [-5.45, -1.5, 38.59], [-6.72, -2.25, 38.59], [-6.72, -2.23, 35.34], [-5.44, -1.48, 35.34], [-5.44, -1.51, 32.06], [-6.72, -2.27, 32.08], [-7.99, -4.49, 48.62], [-6.72, -3.74, 48.62], [-6.72, -3.75, 45.24], [-8.0, -4.5, 45.24], [-8.01, -4.49, 41.84], [-6.73, -3.74, 41.84], [-6.72, -3.74, 38.59], [-8.0, -4.49, 38.59], [-8.0, -4.47, 35.33], [-6.72, -3.72, 35.34], [-6.72, -3.76, 32.09], [-7.99, -4.51, 32.08], [-9.27, -6.73, 48.62], [-8.0, -5.98, 48.62], [-8.0, -5.99, 45.24], [-9.28, -6.74, 45.24], [-9.29, -6.73, 41.84], [-8.01, -5.98, 41.84], [-8.0, -5.98, 38.59], [-9.28, -6.73, 38.59], [-9.28, -6.72, 35.33], [-8.0, -5.97, 35.33], [-7.99, -6.0, 32.06], [-9.27, -6.75, 32.03], [-10.55, -8.98, 48.62], [-9.27, -8.22, 48.62], [-9.28, -8.24, 45.24], [-10.56, -8.99, 45.24], [-10.57, -8.98, 41.84], [-9.29, -8.23, 41.84], [-9.28, -8.23, 38.59], [-10.56, -8.98, 38.59], [-10.56, -8.96, 35.33], [-9.28, -8.21, 35.33], [-9.28, -8.25, 32.02], [-10.56, -9.0, 32.0], [-4.16, -11.22, 48.62], [-10.55, -10.47, 48.62], [-10.56, -10.48, 45.24], [-4.16, -11.23, 45.24], [-4.17, -11.22, 41.84], [-10.57, -10.47, 41.84], [-10.56, -10.47, 38.59], [-4.17, -11.22, 38.59], [-4.16, -11.2, 35.33], [-10.56, -10.45, 35.33], [-10.55, -10.49, 32.02], [-0.32, -0.02, 32.04]], "largest_force_eV_per_A": 0.073}, "notes_on_the_results": {"warnings": ["In the slab of BN, the elements' potentials have shifted from the bulk's by amounts that differ by 0.27 eV, and their mean places its edges."]}, "run_times": ["structure search with the learned potential PET-MAD and D3 (260 atoms): 1,206 s on 16 vCPUs (AMD EPYC).", "r²SCAN+rVV10 potentials and edges of a bulk crystal in our DFT code, 2 runs (4 to 20 atoms): 3 to 6 s each on 16 vCPUs (AMD EPYC).", "HSE06 band edges of a bulk crystal in our DFT code, 2 runs (4 to 20 atoms): 4 to 18 s each on 16 vCPUs (AMD EPYC).", "r²SCAN+rVV10 relaxation of a slab in our DFT code, 3 runs (80 to 260 atoms): 56 to 598 s each on 16 vCPUs (AMD EPYC).", "r²SCAN+rVV10 single point of a slab in our DFT code, 3 runs (80 to 260 atoms): 53 to 282 s each on 16 vCPUs (AMD EPYC)."]}